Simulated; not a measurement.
{"formula": "Cs3HgSn4", "space_group": "Pmmn", "property": "orbital make-up of the electronic states", "method": {"name": "r²SCAN, with Löwdin's projections of the states", "program": "our DFT code", "known_error": "In our tests on 61 crystals, our DFT code and VASP agreed within 0.05 eV on a centre and 1 point on a share nine times in ten, but another choice of orbitals often changes a share by 10 to 60% of itself, and typically moves a centre by 0.1 eV, or by 0.3 for an early metal's d and 0.7 for a metal's p."}, "notes": ["Our DFT code projects the states on free atoms' orbitals, made orthogonal by Löwdin's method, and our own script averages over energy, so counts and shares are approximate.", "A shell's centre is the mean energy of the middle 80% of its filled states, over all its element's atoms, and its marks are the means around their 10% and 90% points. Its count includes its share of the bonds, so a formally empty shell has one too.", "Energies are from the Fermi level, and states are counted down to −17 eV. A shell may have gaps between its marks, so its centre is a mean and needn't be a level. Weight in a distant band can pull a mark far out, and the centre too.", "Densities of states are of both spins, and are converged to about 5%, except beside narrow peaks and in dips. Those at the Fermi level are averaged over about 0.1 eV, so beside a steep edge they take in its tail.", "The empty d shell of Cs isn't projected on, though those of Ca, Sr and Ba are. So the other atoms' figures take in part of that weight, and can read up to about a fifth higher than they would beside one of those three.", "The rest of the states lies in shells that aren't named, such as most elements' outer s, or in no orbital, as between the atoms. Most metals' empty p shells aren't projected on, so their neighbours' counts and shares take in part of that weight.", "These states are calculated without spin–orbit coupling, which would split Cs 5p, Hg 5d and Sn 5p."], "values": {"filled_shells": {"Cs 5p": {"electrons_per_atom": 6.0, "centre_eV": -10.55, "lower_mark_eV": -10.8, "upper_mark_eV": -10.3}, "Hg 5d": {"electrons_per_atom": 9.9, "centre_eV": -8.05, "lower_mark_eV": -8.4, "upper_mark_eV": -7.2}, "Sn 5s": {"electrons_per_atom": 1.7, "centre_eV": -7.15, "lower_mark_eV": -10.4, "upper_mark_eV": -3.5}, "Sn 5p": {"electrons_per_atom": 2.9, "centre_eV": -2.52, "lower_mark_eV": -7.5, "upper_mark_eV": -1.1}}, "states_at_the_fermi_level_per_eV_per_atom": 0.39, "mean_states_per_eV_per_atom_in_ranges_from_the_fermi_level": {"−1.5 to 0 eV": 0.17, "−0.3 to 0 eV": 0.36, "0 to 0.3 eV": 0.41, "0 to 1.5 eV": 0.58}, "shares_at_the_fermi_level_percent": {"Sn 5p": 72, "Sn 5s": 1, "Hg 5d": 1, "the rest": 27}, "states_at_the_fermi_level_per_eV_per_atom_of_its_element": {"Hg 5d": 0.016, "Sn 5s": 0.009, "Sn 5p": 0.56}}, "structure": {"origin_choice": 2, "cell": {"a": 7.599, "b": 14.128, "c": 6.621}, "sites": [["Cs", "2a", 0.25, 0.25, 0.0683], ["Cs", "4e", 0.25, 0.0141, 0.667], ["Hg", "2b", 0.25, 0.75, 0.8131], ["Sn", "4e", 0.25, 0.6301, 0.1656], ["Sn", "4f", 0.5438, 0.25, 0.5584]], "relaxed_in": "r²SCAN", "starting_structure": "a guess, made by putting other elements into another crystal's structure, and relaxing or resizing it with learned potentials"}, "ground_state": {"method": "r²SCAN", "program": "our DFT code", "energy_above_hull_meV_per_atom": 22, "magnetic_order": "none"}, "notes_on_the_results": {"notes": ["Within 1.5 eV of the Fermi level the density of states, per eV and atom and averaged over about 0.1 eV, is highest (0.85) at +1.35 eV. Unaveraged, it is under 0.002, as in a gap or a very light band, from about −1.09 to −0.49 eV."]}, "run_times": {"this_property": ["Our DFT code, r²SCAN single point with density of states (16 atoms, 90 k-points, 450-point k-mesh for the density of states): 2.1 min on 16 vCPUs (Intel Xeon)."]}}